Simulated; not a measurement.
{"material": "I-42d ZnSnP₂(110) on P31c Si₃N₄(10-10)", "family": "junctions of semiconductors and insulators", "design": {"substrate": "Si3N4 P31c", "film": "ZnSnP2", "fit": 1}, "method": "One abrupt interface between two stoichiometric slabs in vacuum, at 0 K, with the film strained to the substrate. Indices are on the axes of each space group's standard setting. Each crystal was relaxed beforehand in r²SCAN+rVV10 in VASP. The learned potential PET-MAD ranked its faces and endings, and with D3 chose the arrangement, and but for magnetic metals and some other magnets set the film's thinning and inner displacements and each slab's far face, which DFT holds as they are. r²SCAN+rVV10 in our DFT code (PAW, 480 eV, dipole correction) relaxed up to 6 Å on each side of the interface, and the same atoms of each slab alone, for up to three pairs of endings. The values are those of the pair with the highest work of separation less the cost of its two cuts, which is the potential's less what the bare slabs gain in DFT. Band edges are those of the unstrained bulk crystals in HSE06, plus any spin–orbit shift from r²SCAN in VASP, lined up by the atoms' potentials in each slab's middle, and followed to the interface along any field there.", "check_against_measurements": {"summary": "The valence offsets were compared with published measurements on 103 pairs, whatever face was measured, and the conduction offsets on 40, many of them derived from measured gaps. They were 0.91 and 0.93 eV off (root mean square). Half of the valence offsets were within 0.38 eV, but 19 missed by over 1 eV, and the worst by 3.9 eV. Sorted afterwards, those with a face that is said to be made neutral by a partly filled plane, or with a warning of a field, did no better than predicting no change, and those with a gap of over 6 eV were about 1.2 eV off. The work and the dipole are unchecked. About a fifth of the library was added after this comparison: most of its magnets, ordered alloys and semimetals, every crystal of over 24 atoms, and those with Pr, Nd or a noble gas.", "properties": {"valence offset": {"bar": "missed, with a mean error in a change of 0.92 eV, against a bar of 0.35 and 1.76 for predicting no change", "least_change_taken_as_resolved": "0.95 eV"}, "conduction offset": {"bar": "missed, with a mean error in a change of 0.70 eV, against a bar of 0.35 and 1.42 for predicting no change", "least_change_taken_as_resolved": "0.95 eV"}}}, "known_limit": "Our DFT code often warns that a k-mesh, which is shifted off Γ, lacks the crystal's symmetry. For 107 bulk crystals with that warning, the HSE06 gaps were within 0.1 eV of VASP's. Its effect on the slabs is untested.", "warnings": ["Only those faces of Si₃N₄ that have small cells were tried, so it may have one of lower energy.", "Nothing tests how far the two crystals would react in time, or whether this interface could be grown. Other faces, endings or oxygen contents can give very different values."], "caution": "Some of these results are doubtful; see the notes after them.", "substrate": {"formula": "Si3N4", "space_group": "P31c", "lattice_lengths_A": [7.744, 7.744, 5.614], "face": "(10-10)", "cells_in_the_ending": 1, "outer_planes_before_relaxing": "Si, SiN at 0.7 Å, N₄ at 1.2 Å, Si at 1.7 Å (the cut goes through a plane of Si₂, and leaves it partly filled, with Si)", "on_the_relaxed_bare_face": "each element's outermost atom lies at a depth of 0.0 Å for Si and 0.1 Å for N", "hse06_gap_eV": 6.14, "r2scan_rvv10_gap_without_spin_orbit_coupling_eV": 5.31, "spin_orbit_coupling_included": false, "bare_ionisation_energy_eV": 6.66, "bare_electron_affinity_eV": 0.52}, "film": {"formula": "ZnSnP2", "space_group": "I-42d", "lattice_lengths_A": [5.631, 5.631, 11.285], "face": "(110)", "cells_in_the_ending": 1, "outer_planes_before_relaxing": "ZnSnP₂, ZnSnP₂ at 2.1 Å", "on_the_relaxed_bare_face": "each element's outermost atom lies at a depth of 0.0 Å for P, 0.7 Å for Sn and 0.7 Å for Zn", "note": "The lattice lengths are the unstrained crystal's, and the bare levels the strained film's.", "hse06_gap_eV": 1.72, "r2scan_rvv10_gap_without_spin_orbit_coupling_eV": 1.29, "spin_orbit_coupling_included": true, "bare_ionisation_energy_eV": 5.58, "bare_electron_affinity_eV": 3.86}, "fit": "2 cells of ZnSnP₂(110) on 2 of Si₃N₄(10-10), with [1-10] along [1-210], in 86.9 Å² and 264 atoms; the film is strained by −0.5% and −2.8% in the plane and +0.9% along its normal", "values": {"valence_offset_eV": 1.95, "conduction_offset_eV": -2.47, "work_of_separation_J_per_m2": 2.06, "shortest_distance_across_A": 1.68, "interface_dipole_eV": 0.87, "alignment": "straddling (type I), with the lower conduction edge in ZnSnP₂ and the higher valence edge in ZnSnP₂"}, "standard_errors": {"work_of_separation_J_per_m2": 0.09, "valence_offset_eV": 0.15, "conduction_offset_eV": 0.15, "interface_dipole_eV": 1.04, "shortest_distance_across_A": 0.02}, "definitions": {"valence_offset_eV": "The film's valence edge less the substrate's.", "conduction_offset_eV": "The film's conduction edge less the substrate's.", "work_of_separation_J_per_m2": "The energy to part the interface into two relaxed slabs, with the film still strained.", "shortest_distance_across_A": "The shortest distance between an atom of the substrate and one of the film.", "interface_dipole_eV": "How far joining raises the film's levels against the substrate's, from where a common vacuum level puts them.", "standard_errors": "Rough allowances for tied endings, a field in a slab, charge in r²SCAN's bands or a semimetal's gap on the k-mesh. They aren't statistical, and leave out the method's own error."}, "search": ["the learned potential PET-MAD, with D3's dispersion, relaxed 64 placings of 2 pairs of endings, and has a work of separation of 1.65 J/m² for this one", "Si₃N₄ ends, before relaxing and in one cell of its face, in Si, SiN at 0.7 Å, N₄ at 1.2 Å, Si at 1.7 Å (the cut goes through a plane of Si₂, and leaves it partly filled, with Si)", "ZnSnP₂ ends, before relaxing and in one cell of its face, in ZnSnP₂, ZnSnP₂ at 2.1 Å"], "other_endings": ["in the same DFT with Si₃N₄ ending in N₂, Si₂N at 0.5 Å, Si at 1.1 Å, Si at 1.7 Å (the cut goes through a plane of N₄, and leaves it partly filled, with N₂), which ranks 0.41 J/m² behind: valence offset +1.65 eV, conduction offset −2.78 eV, dipole −1.21 eV and work of separation 1.87 J/m², with a bare ionisation energy of 8.44 eV for Si₃N₄ and P–N nearest across (its joined cell's furthest atom, of Zn, moved 1.35 Å; less sure, for a rearranged joined cell, a rearranged bare slab and the start of a reaction or of mixing)", "another pair of endings ties with the first, in this ranking or in the potential's alone, so its values could have come first"], "bonding": "shortest distance across 1.68 Å (P–N, the film's atom first); contacts within 1.17 times their covalent radii and 0.7 Å of both atoms' shortest: P–N 4.6 per nm² at 1.68–1.75 Å, P–Si 2.3 per nm² at 2.25–2.26 Å, Zn–Si 1.2 per nm² at 2.29 Å, Sn–Si 1.2 per nm² at 2.61 Å", "structure": {"cell_A": [[0.0, 7.744, 0.0], [-11.227, 0.0, 0.0], [0.0, 0.0, 57.6]], "symbols": "Si Si N N N N N Si Si Si Si N N N N N N Si Si Si Si N N N N N Si Si Si Si N N N N N Si Si Si Si N N N N N N Si Si Si Si N N N N N Si Si Si Si N N N N N Si Si Si Si N N N N N N Si Si Si Si N N N N N Si Si Si Si N N N N N Si Si Si Si N N N N N N Si Si Si Si N N N N N Si Si Si Si N N N N N Si Si Si Si N N N N N N Si Si Si Si N N N N N Si Si Si Si N N N N N Si Si Si Si N N N N N N Si Si Si Si N N N N N Si Si P Zn Sn P P Zn Sn P P Zn Sn P P Zn Sn P P Zn Sn P P Zn Sn P P Zn Sn P P Zn Sn P P Zn Sn P P Zn Sn P P Zn Sn P P Zn Sn P P Zn Sn P P Zn Sn P P Zn Sn P P Zn Sn P P Zn Sn P P Zn Sn P P Zn Sn P P Zn Sn P P Zn Sn P P Zn Sn P P Zn Sn P P Zn Sn P", "substrate_atoms": 168, "positions_from_the_learned_potential_A": [[-0.04, 0.75, 7.2], [-2.97, 2.34, 7.83], [-4.02, 1.05, 7.35], [-1.34, 1.63, 7.68], [-3.43, 3.83, 7.48], [-5.53, 6.88, 7.7], [-2.66, 6.31, 8.05], [-3.93, 7.31, 8.31], [-1.16, 6.42, 8.82], [-1.21, 1.58, 9.49], [-2.96, 4.72, 8.8], [-1.27, 4.86, 9.49], [-2.72, 2.3, 9.65], [-4.03, 7.73, 9.98], [-1.15, 7.7, 9.99], [-5.45, 2.43, 9.98], [-4.15, 4.97, 10.11], [-0.03, 4.11, 10.42], [-4.01, 1.61, 10.51], [-4.0, 6.41, 11.06], [-1.17, 7.4, 11.66], [-5.39, 6.51, 12.08], [-2.6, 6.5, 12.06], [-0.32, 3.87, 12.15], [-4.08, 1.69, 12.23], [-1.28, 1.16, 12.53], [-0.0, 2.3, 12.8], [-0.0, 5.22, 13.19], [-2.81, 1.35, 13.35], [-2.81, 6.17, 13.74], [-4.08, 5.03, 14.01], [-1.28, 5.56, 14.31], [-3.12, 7.74, 14.39], [-5.4, 2.66, 14.49], [-2.59, 2.63, 14.51], [-3.97, 3.56, 14.93], [-1.17, 2.56, 15.5], [-1.17, 5.5, 16.05], [-2.81, 0.22, 16.08], [-1.28, 1.03, 16.32], [-2.59, 6.32, 16.6], [-3.97, 3.87, 16.62], [-1.16, 3.87, 16.62], [-5.4, 6.32, 16.65], [-4.08, 1.03, 16.93], [-0.0, 0.22, 17.17], [-3.97, 5.5, 17.2], [-3.97, 2.56, 17.75], [-1.17, 3.56, 18.32], [-5.4, 2.63, 18.74], [-2.59, 2.66, 18.76], [-0.32, 0.0, 18.86], [-4.08, 5.56, 18.94], [-1.28, 5.03, 19.24], [-0.0, 6.17, 19.51], [-0.0, 1.35, 19.9], [-2.81, 5.22, 20.06], [-2.81, 2.3, 20.44], [-4.08, 1.16, 20.72], [-1.29, 1.66, 21.01], [-3.11, 3.88, 21.1], [-5.38, 6.51, 21.19], [-2.57, 6.5, 21.22], [-3.96, 7.42, 21.61], [-1.14, 6.43, 22.23], [-1.14, 1.63, 22.74], [-2.76, 4.1, 22.79], [-1.26, 4.93, 23.08], [-2.58, 2.44, 23.29], [-3.98, 7.73, 23.29], [-1.11, 7.74, 23.37], [-5.4, 2.5, 23.3], [-4.03, 4.9, 23.67], [-0.02, 4.08, 24.01], [-3.99, 1.63, 23.82], [-3.92, 6.44, 24.46], [-1.12, 7.44, 25.09], [-5.41, 6.44, 25.4], [-2.67, 6.83, 25.55], [-0.43, 3.83, 25.6], [-4.14, 1.6, 25.54], [-1.32, 1.1, 26.09], [-0.09, 2.36, 26.24], [-2.97, 0.63, 26.4], [-5.66, 0.75, 7.2], [-8.59, 2.34, 7.83], [-9.63, 1.05, 7.35], [-6.95, 1.63, 7.68], [-9.04, 3.83, 7.48], [-11.15, 6.88, 7.7], [-8.28, 6.31, 8.05], [-9.55, 7.31, 8.31], [-6.77, 6.42, 8.82], [-6.82, 1.58, 9.49], [-8.57, 4.72, 8.8], [-6.88, 4.86, 9.49], [-8.33, 2.3, 9.65], [-9.64, 7.73, 9.98], [-6.77, 7.7, 9.99], [-11.06, 2.43, 9.98], [-9.76, 4.97, 10.11], [-5.64, 4.11, 10.42], [-9.63, 1.61, 10.51], [-9.61, 6.41, 11.06], [-6.79, 7.4, 11.66], [-11.0, 6.51, 12.08], [-8.21, 6.5, 12.06], [-5.93, 3.87, 12.15], [-9.7, 1.69, 12.23], [-6.89, 1.16, 12.53], [-5.61, 2.3, 12.8], [-5.61, 5.22, 13.19], [-8.42, 1.35, 13.35], [-8.42, 6.17, 13.74], [-9.7, 5.03, 14.01], [-6.89, 5.56, 14.31], [-8.74, 7.74, 14.39], [-11.01, 2.66, 14.49], [-8.2, 2.63, 14.51], [-9.59, 3.56, 14.93], [-6.78, 2.56, 15.5], [-6.78, 5.5, 16.05], [-8.42, 0.22, 16.08], [-6.89, 1.03, 16.32], [-8.2, 6.32, 16.6], [-9.58, 3.87, 16.62], [-6.78, 3.87, 16.62], [-11.01, 6.32, 16.65], [-9.7, 1.03, 16.93], [-5.61, 0.22, 17.17], [-9.59, 5.5, 17.2], [-9.59, 2.56, 17.75], [-6.78, 3.56, 18.32], [-11.01, 2.63, 18.74], [-8.2, 2.66, 18.76], [-5.93, 0.0, 18.86], [-9.7, 5.56, 18.94], [-6.89, 5.03, 19.24], [-5.61, 6.17, 19.51], [-5.61, 1.35, 19.9], [-8.42, 5.22, 20.06], [-8.42, 2.3, 20.44], [-9.7, 1.16, 20.72], [-6.89, 1.7, 21.0], [-8.74, 3.88, 21.11], [-11.0, 6.52, 21.19], [-8.19, 6.51, 21.2], [-9.58, 7.42, 21.61], [-6.77, 6.45, 22.2], [-6.78, 1.66, 22.73], [-8.44, 4.12, 22.81], [-6.89, 4.94, 23.06], [-8.2, 2.47, 23.3], [-9.6, 7.74, 23.29], [-6.73, 0.03, 23.29], [-10.99, 2.51, 23.23], [-9.68, 4.92, 23.74], [-5.58, 4.12, 23.85], [-9.64, 1.64, 23.81], [-9.57, 6.47, 24.49], [-6.73, 7.46, 24.98], [-10.91, 6.64, 25.63], [-8.26, 6.91, 25.5], [-5.84, 3.88, 25.56], [-9.79, 1.65, 25.53], [-6.88, 1.17, 25.92], [-5.61, 2.28, 26.21], [-8.55, 0.74, 26.31], [-2.48, 4.74, 50.32], [-6.9, 2.8, 49.71], [-1.29, 2.66, 49.74], [-8.15, 4.59, 50.4], [-10.76, 6.51, 48.2], [-9.26, 4.68, 48.28], [-9.36, 0.82, 48.14], [-10.75, 2.87, 48.02], [-7.98, 4.76, 46.24], [-0.93, 2.75, 46.1], [-6.52, 2.73, 46.11], [-2.37, 4.59, 46.02], [-10.77, 2.65, 44.2], [-9.34, 0.81, 44.11], [-9.33, 4.68, 44.11], [-10.77, 6.7, 44.02], [-2.35, 4.77, 42.19], [-6.53, 2.74, 42.1], [-0.91, 2.74, 42.1], [-7.96, 4.59, 42.01], [-10.77, 6.53, 40.19], [-9.34, 4.68, 40.09], [-9.33, 0.81, 40.09], [-10.77, 2.83, 40.0], [-7.96, 4.77, 38.18], [-0.92, 2.74, 38.09], [-6.52, 2.74, 38.09], [-2.35, 4.59, 37.99], [-10.77, 2.65, 36.17], [-9.34, 0.81, 36.08], [-9.33, 4.68, 36.08], [-10.77, 6.7, 35.99], [-2.35, 4.77, 34.16], [-6.53, 2.74, 34.07], [-0.91, 2.74, 34.07], [-7.96, 4.59, 33.98], [-10.83, 6.49, 32.09], [-9.3, 4.72, 31.98], [-9.42, 0.78, 32.12], [-10.79, 2.87, 31.95], [-7.99, 4.91, 29.99], [-1.04, 2.78, 30.03], [-6.72, 2.81, 30.15], [-2.37, 4.7, 29.83], [-10.71, 2.61, 28.36], [-9.49, 0.7, 28.44], [-8.97, 4.39, 27.54], [-10.49, 6.53, 27.32], [-8.1, 0.87, 50.32], [-1.29, 6.67, 49.71], [-6.91, 6.54, 49.74], [-2.53, 0.72, 50.4], [-5.14, 2.63, 48.2], [-3.65, 0.81, 48.28], [-3.74, 4.69, 48.14], [-5.14, 6.74, 48.02], [-2.36, 0.89, 46.24], [-6.54, 6.62, 46.1], [-0.91, 6.61, 46.11], [-7.98, 0.72, 46.02], [-5.15, 6.53, 44.2], [-3.72, 4.68, 44.11], [-3.71, 0.81, 44.11], [-5.15, 2.83, 44.02], [-7.96, 0.9, 42.19], [-0.92, 6.62, 42.1], [-6.52, 6.61, 42.1], [-2.35, 0.72, 42.01], [-5.15, 2.65, 40.19], [-3.72, 0.81, 40.09], [-3.71, 4.68, 40.09], [-5.15, 6.7, 40.0], [-2.35, 0.9, 38.18], [-6.53, 6.62, 38.09], [-0.91, 6.61, 38.09], [-7.96, 0.72, 37.99], [-5.15, 6.53, 36.17], [-3.72, 4.68, 36.08], [-3.71, 0.81, 36.08], [-5.15, 2.83, 35.99], [-7.96, 0.9, 34.16], [-0.92, 6.62, 34.07], [-6.52, 6.61, 34.07], [-2.35, 0.72, 33.98], [-5.17, 2.67, 32.14], [-3.71, 0.83, 32.11], [-3.68, 4.68, 32.02], [-5.1, 6.71, 32.03], [-2.33, 0.86, 30.24], [-6.42, 6.64, 30.13], [-0.8, 6.69, 29.81], [-7.95, 0.64, 30.12], [-5.73, 5.23, 26.58], [-3.89, 4.68, 28.03], [-4.17, 0.18, 28.66], [-5.03, 2.57, 28.33]], "relaxed_positions_A": [[-0.04, 0.75, 7.2], [-2.97, 2.34, 7.83], [-4.02, 1.05, 7.35], [-1.34, 1.63, 7.68], [-3.43, 3.83, 7.48], [-5.53, 6.88, 7.7], [-2.66, 6.31, 8.05], [-3.93, 7.31, 8.31], [-1.16, 6.42, 8.82], [-1.21, 1.58, 9.49], [-2.96, 4.72, 8.8], [-1.27, 4.86, 9.49], [-2.72, 2.3, 9.65], [-4.03, 7.73, 9.98], [-1.15, 7.7, 9.99], [-5.45, 2.43, 9.98], [-4.15, 4.97, 10.11], [-0.03, 4.11, 10.42], [-4.01, 1.61, 10.51], [-4.0, 6.41, 11.06], [-1.17, 7.4, 11.66], [-5.39, 6.51, 12.08], [-2.6, 6.5, 12.06], [-0.32, 3.87, 12.15], [-4.08, 1.69, 12.23], [-1.28, 1.16, 12.53], [-0.0, 2.3, 12.8], [-0.0, 5.22, 13.19], [-2.81, 1.35, 13.35], [-2.81, 6.17, 13.74], [-4.08, 5.03, 14.01], [-1.28, 5.56, 14.31], [-3.12, 7.74, 14.39], [-5.4, 2.66, 14.49], [-2.59, 2.63, 14.51], [-3.97, 3.56, 14.93], [-1.17, 2.56, 15.5], [-1.17, 5.5, 16.05], [-2.81, 0.22, 16.08], [-1.28, 1.03, 16.32], [-2.59, 6.32, 16.6], [-3.97, 3.87, 16.62], [-1.16, 3.87, 16.62], [-5.4, 6.32, 16.65], [-4.08, 1.03, 16.93], [-0.0, 0.22, 17.17], [-3.97, 5.5, 17.2], [-3.97, 2.56, 17.75], [-1.17, 3.56, 18.32], [-5.4, 2.63, 18.74], [-2.59, 2.66, 18.76], [-0.32, 0.0, 18.86], [-4.08, 5.56, 18.94], [-1.28, 5.03, 19.24], [-0.0, 6.17, 19.51], [-0.0, 1.35, 19.9], [-2.81, 5.22, 20.06], [-2.81, 2.3, 20.44], [-4.08, 1.16, 20.72], [-1.28, 1.69, 21.01], [-3.11, 3.88, 21.11], [-5.39, 6.52, 21.19], [-2.58, 6.5, 21.22], [-3.97, 7.42, 21.63], [-1.16, 6.45, 22.21], [-1.17, 1.66, 22.73], [-2.79, 4.11, 22.8], [-1.26, 4.93, 23.07], [-2.59, 2.46, 23.32], [-3.99, 7.74, 23.31], [-1.14, 7.79, 23.31], [-5.4, 2.5, 23.34], [-4.03, 4.91, 23.7], [0.05, 4.12, 23.87], [-4.0, 1.63, 23.88], [-3.96, 6.46, 24.49], [-1.15, 7.49, 25.01], [-5.43, 6.43, 25.43], [-2.67, 6.89, 25.53], [-0.24, 3.87, 25.59], [-4.13, 1.59, 25.61], [-1.27, 1.15, 26.05], [0.02, 2.27, 26.34], [-2.94, 0.64, 26.48], [-5.66, 0.75, 7.2], [-8.59, 2.34, 7.83], [-9.63, 1.05, 7.35], [-6.95, 1.63, 7.68], [-9.04, 3.83, 7.48], [-11.15, 6.88, 7.7], [-8.28, 6.31, 8.05], [-9.55, 7.31, 8.31], [-6.77, 6.42, 8.82], [-6.82, 1.58, 9.49], [-8.57, 4.72, 8.8], [-6.88, 4.86, 9.49], [-8.33, 2.3, 9.65], [-9.64, 7.73, 9.98], [-6.77, 7.7, 9.99], [-11.06, 2.43, 9.98], [-9.76, 4.97, 10.11], [-5.64, 4.11, 10.42], [-9.63, 1.61, 10.51], [-9.61, 6.41, 11.06], [-6.79, 7.4, 11.66], [-11.0, 6.51, 12.08], [-8.21, 6.5, 12.06], [-5.93, 3.87, 12.15], [-9.7, 1.69, 12.23], [-6.89, 1.16, 12.53], [-5.61, 2.3, 12.8], [-5.61, 5.22, 13.19], [-8.42, 1.35, 13.35], [-8.42, 6.17, 13.74], [-9.7, 5.03, 14.01], [-6.89, 5.56, 14.31], [-8.74, 7.74, 14.39], [-11.01, 2.66, 14.49], [-8.2, 2.63, 14.51], [-9.59, 3.56, 14.93], [-6.78, 2.56, 15.5], [-6.78, 5.5, 16.05], [-8.42, 0.22, 16.08], [-6.89, 1.03, 16.32], [-8.2, 6.32, 16.6], [-9.58, 3.87, 16.62], [-6.78, 3.87, 16.62], [-11.01, 6.32, 16.65], [-9.7, 1.03, 16.93], [-5.61, 0.22, 17.17], [-9.59, 5.5, 17.2], [-9.59, 2.56, 17.75], [-6.78, 3.56, 18.32], [-11.01, 2.63, 18.74], [-8.2, 2.66, 18.76], [-5.93, 0.0, 18.86], [-9.7, 5.56, 18.94], [-6.89, 5.03, 19.24], [-5.61, 6.17, 19.51], [-5.61, 1.35, 19.9], [-8.42, 5.22, 20.06], [-8.42, 2.3, 20.44], [-9.7, 1.16, 20.72], [-6.89, 1.69, 21.02], [-8.72, 3.88, 21.11], [-11.0, 6.52, 21.19], [-8.19, 6.5, 21.22], [-9.58, 7.42, 21.62], [-6.77, 6.44, 22.22], [-6.78, 1.64, 22.76], [-8.39, 4.1, 22.8], [-6.87, 4.92, 23.08], [-8.21, 2.45, 23.31], [-9.61, 7.74, 23.3], [-6.75, 0.01, 23.32], [-11.01, 2.5, 23.29], [-9.64, 4.92, 23.69], [-5.58, 4.12, 23.94], [-9.62, 1.63, 23.86], [-9.57, 6.46, 24.48], [-6.76, 7.44, 25.03], [-11.08, 6.43, 25.37], [-8.31, 6.89, 25.55], [-5.85, 3.86, 25.65], [-9.77, 1.6, 25.58], [-6.88, 1.15, 25.97], [-5.61, 2.26, 26.3], [-8.54, 0.69, 26.46], [-2.38, 4.78, 50.56], [-6.79, 2.83, 49.95], [-1.19, 2.7, 49.98], [-8.04, 4.63, 50.64], [-10.65, 6.54, 48.44], [-9.15, 4.72, 48.52], [-9.25, 0.85, 48.38], [-10.64, 2.91, 48.26], [-7.87, 4.8, 46.48], [-0.82, 2.78, 46.34], [-6.42, 2.77, 46.35], [-2.26, 4.63, 46.26], [-10.66, 2.69, 44.44], [-9.23, 0.84, 44.35], [-9.22, 4.71, 44.35], [-10.66, 6.74, 44.26], [-2.24, 4.8, 42.43], [-6.42, 2.78, 42.34], [-0.8, 2.78, 42.34], [-7.86, 4.62, 42.25], [-10.66, 6.56, 40.43], [-9.23, 4.71, 40.33], [-9.22, 0.84, 40.34], [-10.66, 2.87, 40.24], [-7.85, 4.8, 38.42], [-0.81, 2.78, 38.33], [-6.41, 2.78, 38.33], [-2.24, 4.62, 38.23], [-10.66, 2.69, 36.41], [-9.23, 0.84, 36.32], [-9.22, 4.71, 36.32], [-10.66, 6.74, 36.23], [-2.24, 4.8, 34.4], [-6.42, 2.78, 34.31], [-0.8, 2.78, 34.31], [-7.86, 4.62, 34.22], [-10.71, 6.5, 32.4], [-9.19, 4.74, 32.27], [-9.34, 0.83, 32.4], [-10.73, 2.91, 32.14], [-7.82, 4.98, 30.28], [-1.06, 2.71, 30.24], [-6.55, 2.84, 30.32], [-2.35, 4.66, 30.06], [-10.72, 2.7, 28.49], [-9.15, 1.0, 28.65], [-9.66, 5.09, 28.45], [-11.48, 5.25, 26.54], [-7.99, 0.9, 50.56], [-1.18, 6.7, 49.95], [-6.8, 6.57, 49.98], [-2.43, 0.75, 50.64], [-5.04, 2.67, 48.44], [-3.54, 0.84, 48.52], [-3.63, 4.73, 48.38], [-5.03, 6.78, 48.26], [-2.26, 0.92, 46.48], [-6.44, 6.65, 46.34], [-0.8, 6.64, 46.35], [-7.87, 0.75, 46.26], [-5.05, 6.56, 44.44], [-3.62, 4.71, 44.35], [-3.61, 0.84, 44.35], [-5.05, 2.87, 44.26], [-7.85, 0.93, 42.43], [-0.81, 6.65, 42.34], [-6.41, 6.65, 42.34], [-2.24, 0.75, 42.25], [-5.05, 2.69, 40.43], [-3.62, 0.84, 40.33], [-3.61, 4.71, 40.34], [-5.05, 6.74, 40.24], [-2.24, 0.93, 38.42], [-6.42, 6.65, 38.33], [-0.8, 6.65, 38.33], [-7.86, 0.75, 38.23], [-5.05, 6.56, 36.41], [-3.62, 4.71, 36.32], [-3.61, 0.84, 36.32], [-5.05, 2.87, 36.23], [-7.85, 0.93, 34.4], [-0.81, 6.65, 34.31], [-6.41, 6.65, 34.31], [-2.24, 0.75, 34.22], [-5.04, 2.67, 32.35], [-3.55, 0.82, 32.29], [-3.59, 4.7, 32.27], [-5.0, 6.73, 32.25], [-2.21, 0.71, 30.36], [-6.24, 6.73, 30.27], [-0.6, 6.51, 30.13], [-7.81, 0.7, 30.42], [-5.68, 5.25, 26.7], [-3.86, 4.78, 28.2], [-4.09, 0.12, 28.76], [-4.92, 2.57, 28.42]], "largest_force_eV_per_A": 0.068}, "notes_on_the_results": {"warnings": ["Alone, the slab of Si₃N₄ has states deep in its gap, as a face that isn't fully reconstructed does. Its bare levels, the dipole and the work may therefore be far from a real surface's, and so may the line-up where the crystals hardly bond.", "The joined cell has rearranged, moving an atom of P in ZnSnP₂ by 2.4 Å, and another search could end elsewhere.", "The crystals have begun to react or mix, and the values include that. These atoms have lost at least half of their shortest bonds to their own crystal, and are bonded to the other: 2 P of ZnSnP₂ (from Zn to N)."]}, "run_times": ["structure search with the learned potential PET-MAD and D3 (264 atoms): 1,196 s on 16 vCPUs (AMD EPYC).", "r²SCAN+rVV10 potentials and edges of a bulk crystal in our DFT code, 2 runs (8 to 28 atoms): 7 to 8 s each on 16 vCPUs (AMD EPYC).", "HSE06 band edges of a bulk crystal in our DFT code, 2 runs (8 to 28 atoms): 9 to 12 s each on 16 vCPUs (AMD EPYC).", "r²SCAN+rVV10 relaxation of a slab in our DFT code, 5 runs (96 to 264 atoms): 47 to 3,045 s each on 16 vCPUs (AMD EPYC, Intel Xeon).", "r²SCAN+rVV10 single point of a slab in our DFT code, 5 runs (96 to 264 atoms): 89 to 377 s each on 16 vCPUs (Intel Xeon)."]}